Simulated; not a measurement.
{"formula": "Mn3Ni12In", "space_group": "P4/mmm", "property": "orbital make-up of the electronic states", "method": {"name": "r²SCAN, with Löwdin's projections of the states", "program": "our DFT code", "known_error": "In our tests on 61 crystals, our DFT code and VASP agreed within 0.05 eV on a centre and 1 point on a share nine times in ten, but another choice of orbitals often changes a share by 10 to 60% of itself, and typically moves a centre by 0.1 eV, or by 0.3 for an early metal's d and 0.7 for a metal's p."}, "notes": ["Our DFT code projects the states on free atoms' orbitals, made orthogonal by Löwdin's method, and our own script averages over energy, so counts and shares are approximate.", "A shell's centre is the mean energy of the middle 80% of its filled states, over all its element's atoms, and its marks are the means around their 10% and 90% points. Its count includes its share of the bonds, so a formally empty shell has one too.", "Energies are from the Fermi level, and states are counted down to −12 eV, or −17 for In 5s and In 5p. A shell may have gaps between its marks, so its centre is a mean and needn't be a level. Weight in a distant band can pull a mark far out, and the centre too.", "Densities of states are of both spins, and are converged to about 5%, except beside narrow peaks and in dips. Those at the Fermi level are averaged over about 0.1 eV, so beside a steep edge they take in its tail.", "The rest of the states lies in shells that aren't named, such as most elements' outer s, or in no orbital, as between the atoms. Most metals' empty p shells aren't projected on, so their neighbours' counts and shares take in part of that weight.", "These states are calculated without spin–orbit coupling, which would split In 5p.", "The remaining notes are on the crystal's structure and ground state.", "r²SCAN can give a metal moments that are too large, or that the real one lacks, and can choose the wrong order."], "caution": "The crystal's structure or ground state is in some doubt; see the notes after the results.", "structure": {"cell": {"a": 3.593, "c": 14.309}, "sites": [["Mn", "1a", 0, 0, 0], ["Mn", "2g", 0, 0, 0.2443], ["Ni", "1c", 0.5, 0.5, 0], ["Ni", "1d", 0.5, 0.5, 0.5], ["Ni", "2h", 0.5, 0.5, 0.2451], ["Ni", "4i", 0, 0.5, 0.1221], ["Ni", "4i", 0, 0.5, 0.3658], ["In", "1b", 0, 0, 0.5]], "relaxed_in": "r²SCAN", "starting_structure": "a guess, made by putting other elements into a known structure and scaling its cell"}, "values": {"filled_shells": {"Mn 3d": {"electrons_per_atom": 5.7, "centre_eV": -2.54, "lower_mark_eV": -4.5, "upper_mark_eV": -0.7}, "Ni 3d": {"electrons_per_atom": 8.8, "centre_eV": -2.02, "lower_mark_eV": -3.8, "upper_mark_eV": -0.7}, "In 5s": {"electrons_per_atom": 1.3, "centre_eV": -6.81, "lower_mark_eV": -9.4, "upper_mark_eV": -2.2}, "In 5p": {"electrons_per_atom": 2.6, "centre_eV": -4.13, "lower_mark_eV": -7.3, "upper_mark_eV": -1.4}}, "states_at_the_fermi_level_per_eV_per_atom": 0.46, "mean_states_per_eV_per_atom_in_ranges_from_the_fermi_level": {"−1.5 to 0 eV": 1.97, "−0.3 to 0 eV": 0.53, "0 to 0.3 eV": 0.54, "0 to 1.5 eV": 0.42}, "shares_at_the_fermi_level_percent": {"Ni 3d": 74, "Mn 3d": 7, "In 5p": 3, "In 5s": 1, "the rest": 16}, "states_at_the_fermi_level_per_eV_per_atom_of_its_element": {"Mn 3d": 0.17, "Ni 3d": 0.46, "In 5s": 0.065, "In 5p": 0.2}}, "ground_state": {"method": "r²SCAN", "program": "our DFT code", "energy_above_hull_meV_per_atom": 24, "magnetic_order": "ferromagnetic", "kind_of_order_is_decided_in_this_method": false}, "notes_on_the_results": {"notes": ["Within 1.5 eV of the Fermi level the density of states, per eV and atom and averaged over about 0.1 eV, is highest (2.96) at −0.85 eV. Within 1.5 eV of the Fermi level it is lowest (0.20) at +0.85 eV.", "The remaining notes are on the crystal's structure and ground state.", "The magnetic order is undecided, since the lowest states are too close to rank with confidence."]}, "run_times": {"this_property": ["Our DFT code, r²SCAN single point with density of states (16 atoms, 300 k-points, 1,620-point k-mesh for the density of states, spin-polarised): 1.8 min on 16 vCPUs (Intel Xeon)."]}}